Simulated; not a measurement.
{"formula": "FrRb2SiF7", "space_group": "P4/mbm", "property": "orbital make-up of the electronic states", "method": {"name": "r²SCAN, with Löwdin's projections of the states", "program": "our DFT code", "known_error": "In our tests on 61 crystals, our DFT code and VASP agreed within 0.05 eV on a centre and 1 point on a share nine times in ten, but another choice of orbitals often changes a share by 10 to 60% of itself, and typically moves a centre by 0.1 eV, or by 0.3 for an early metal's d and 0.7 for a metal's p."}, "notes": ["Our DFT code projects the states on free atoms' orbitals, made orthogonal by Löwdin's method, and our own script averages over energy, so counts and shares are approximate.", "A shell's centre is the mean energy of the middle 80% of its filled states, over all its element's atoms, and its marks are the means around their 10% and 90% points. Its count includes its share of the bonds, so a formally empty shell has one too.", "What a shell has below the lowest energy that is counted, as in the 2s bands of N, O and F, is left out, so its count can be short.", "Energies are from the valence-band top, and states are counted down to −12 eV, or −17 for Rb 4p. A shell may have gaps between its marks, so its centre is a mean and needn't be a level. Weight in a distant band can pull a mark far out, and the centre too.", "The shares of the highest filled and the lowest empty state are means over any states that are degenerate with them. Those within 0.3 eV can differ, since a flatter band nearby can outweigh that state.", "These states are calculated without spin–orbit coupling, which would split Rb 4p.", "The remaining notes are on the crystal's structure and ground state.", "Nearly all the compounds of Fr from which the hull is built are copies of like elements' compounds, so a missing competing phase is likelier than usual.", "The gap of a halide in r²SCAN is typically 25 to 35% too narrow, by our tests.", "With spin–orbit coupling a gap in r²SCAN is usually too narrow, so it needn't be nearer the real one than the gap without."], "caution": "Some of these results are doubtful; see the notes after them.", "values": {"filled_shells": {"Rb 4p": {"electrons_per_atom": 6.0, "centre_eV": -8.42, "lower_mark_eV": -8.6, "upper_mark_eV": -8.0}, "Si 3p": {"electrons_per_atom": 0.6, "centre_eV": -5.71, "lower_mark_eV": -6.0, "upper_mark_eV": -5.2}, "F 2p": {"electrons_per_atom": 5.7, "centre_eV": -3.24, "lower_mark_eV": -5.9, "upper_mark_eV": -1.0}}, "shares_within_0.3_eV_of_the_valence_band_top_percent": {"F 2p": 87, "the rest": 13}, "shares_within_0.3_eV_of_the_conduction_band_bottom_percent": {"F 2p": 1, "the rest": 99}, "shares_of_the_highest_filled_state_percent": {"F 2p": 86, "the rest": 14}, "shares_of_the_lowest_empty_state_percent": {"the rest": 100}}, "structure": {"cell": {"a": 8.111, "c": 5.89}, "sites": [["Fr", "2a", 0, 0, 0], ["Rb", "4h", 0.1939, 0.6939, 0.5], ["Si", "2d", 0, 0.5, 0], ["F", "2b", 0, 0, 0.5], ["F", "4g", 0.1472, 0.6472, 0], ["F", "8k", 0.3958, 0.8958, 0.2062]], "relaxed_in": "r²SCAN", "starting_structure": "a guess, made by putting other elements into another crystal's structure, with its cell estimated from like compounds, by learned potentials and a fit to DFT's volumes"}, "ground_state": {"method": "r²SCAN", "program": "our DFT code", "energy_above_hull_meV_per_atom": 0, "magnetic_order": "none"}, "notes_on_the_results": {"notes": ["The highest energy at which Rb 4p holds most of the states is −8.16 eV, and the next band begins 0.40 eV above that.", "The rest of the states lies in shells that aren't named, such as most elements' outer s, or in no orbital, as between the atoms. At the conduction-band bottom it is so large that the named shells are a poor description. Most metals' empty p shells aren't projected on, so their neighbours' counts and shares take in part of that weight."]}, "run_times": {"this_property": ["Our DFT code, r²SCAN single point with density of states (22 atoms, 45 k-points, 490-point k-mesh for the density of states): 32 s on 16 vCPUs (Intel Xeon)."]}}